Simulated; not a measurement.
{"formula": "K4Ru2OBr10", "space_group": "I4/mmm", "property": "Bader charges", "method": {"name": "r²SCAN+rVV10, with Bader's analysis of the density", "program": "our DFT code", "known_error": "In our tests on over 100 crystals, our DFT code's and VASP's mean charges of an element differed by 0.01 e in the median, and by about 0.3 e at most, in perchlorates, where our DFT code's match a calculation with all the electrons."}, "notes": ["Sites are numbered by element in the order of the structure's list, and are given only where an element's atoms differ by 0.05 e or more.", "A Bader charge is not an oxidation state: in a salt it's usually smaller, and in an alloy it also counts how the atoms share the space.", "Our own script averages the atoms' charges, and gives any maximum of the density on a bond between two like atoms of a non-metal or metalloid to those atoms."], "caution": "The crystal's structure or ground state is in some doubt; see the notes after the results.", "structure": {"cell": {"a": 7.461, "c": 17.485}, "sites": [["K", "4c", 0, 0.5, 0], ["K", "4d", 0, 0.5, 0.25], ["Ru", "4e", 0, 0, 0.1022], ["O", "2a", 0, 0, 0], ["Br", "4e", 0, 0, 0.2444], ["Br", "16m", 0.2395, 0.2395, 0.1125]], "relaxed_in": "r²SCAN+rVV10", "starting_structure": "a guess, made by putting other elements into another crystal's structure, and relaxing or resizing it with learned potentials"}, "values": {"mean_charges_e": {"K": 0.86, "Ru": 1.24, "O": -0.75, "Br": -0.52}, "charges_of_unlike_sites_e": {"Br1": -0.47, "Br2": -0.53}, "mean_basin_volumes_Å3": {"K": 21.3, "Ru": 13.5, "O": 12.3, "Br": 35.1}}, "ground_state": {"method": "r²SCAN+rVV10", "program": "our DFT code", "energy_above_hull_meV_per_atom": 2, "magnetic_order": "none"}, "notes_on_the_results": {"notes": ["The basins leave out 2% of the cell, where the density is under 0.001 electrons per bohr³.", "The remaining notes are on the crystal's structure and ground state.", "At its size, the gap in r²SCAN+rVV10 is typically 20 to 40% too narrow, by our tests, and can be under half the real one."]}, "run_times": {"this_property": ["Our DFT code, r²SCAN+rVV10 single point with Bader charges (17 atoms, 75 k-points): 25 s on 4 vCPUs (AMD EPYC)."]}}